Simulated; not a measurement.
{"step": "AlH(CH3)2* → AlH(CH3)* + CH3*", "face": "RuAl(100)", "method": "r²SCAN+rVV10 single points in two plane-wave PAW programs, our DFT code and VASP 6.6.1 (at 600 eV, mostly on its GW or hard potentials, with real-space projectors and from a rough start in RPBE), on a saddle and the minima on its two sides, as rev-vdW-DF2 made them from a learned potential's path. They share the slab of 84 atoms, the k-mesh and the smearing. Both values are without spin, so that they can be compared. rev-vdW-DF2 found no moment at the saddle, though r²SCAN may have a lower, magnetic state. The minima needn't be the lowest states of the reactants and products, and a star marks what is adsorbed. This tests the programs, and says nothing of the functional's own error.", "bonded": {"before": "Al to 4 Al and 1 Ru; C to 1 Al; H to 1 Al", "top": "Al to 4 Al and 1 Ru; C to 1 Al; H to 1 Al", "after": "Al to 4 Al and 1 Ru; C to 1 Al; H to 1 Al"}, "top_above_the_minimum_before_it_eV": {"our DFT code": 0.807, "VASP": 0.809, "difference": "0.002 eV, 0.2% of their mean size"}, "top_above_the_minimum_after_it_eV": {"our DFT code": -0.018, "VASP": -0.016, "difference": "0.002 eV, of values near zero"}, "run_times": ["r²SCAN+rVV10 single point on a slab in our DFT code, with a search for lower electronic states, 3 runs (94 atoms): 152 to 163 s each on 16 vCPUs (AMD EPYC)."]}